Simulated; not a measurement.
{"reaction": "Mo((CH3)3CN)2Cl2 + N2H4 → Mo((CH3)3CN)2(NH2NH)Cl + HCl", "what": "Protolysis in the gas: the NH2NH of N2H4 takes the place of Cl on Mo, and that leaves with its H.", "abbreviations": {"(CH3)3CN": "tert-butylimido, bound by N"}, "about": "One reaction of two uncharged molecules in the gas. The first is a precursor for atomic layer or chemical vapour deposition, a fragment of one or the product of its earlier exchanges, and the other a co-reactant, etchant, by-product or radical that it may meet. Such reactions run where doses overlap, and are only analogues of those on a surface. The reaction was listed by rule, so the same pair may react faster in another way, and its molecules may never have been made. Each is taken as a monomer, though some, such as BH3 and many of Al's, dimerise. Formulas show which atoms are joined, and no multiple bonds.", "method": {"program": "PySCF 2.15.1, in Gaussian basis sets with density fitting. Elements beyond Kr have scalar-relativistic core potentials, and lighter ones no relativity.", "search": "The learned potential OrbMol-v2 searched each molecule's shapes, conformers and spins. It sought the path from random guesses with the bonds half made, and by drawing the free molecules together, and followed each saddle down on both sides. Isomers of one complex are taken to interconvert freely.", "structures": "The lowest few forms of each molecule and the lowest path's saddles were relaxed in ωB97X-D3(BJ), in def2-TZVP with def2-SVP on C and H. So were that path's intermediates, and the reactants' complex and the deepest one where the potential binds them by over 34 kJ/mol, in one whole spin. That functional also gave the harmonic vibrations (by finite differences), the dipoles, the Mayer bond orders and the Hirshfeld charges, whose free atoms are spherical, spin-restricted Hartree–Fock ones.", "energies": "Single points on those structures in def2-TZVPD, with no counterpoise correction. ωB97M-V is the main method, and each molecule has the spin that is lowest in it. Open shells are unrestricted, and so is a singlet saddle, pair's complex or molecule with a partly filled d shell, where ωB97X-D3(BJ) finds that lower. Those states were tested for stability only in that functional, from which the others start. The d⁰ molecules of Cr, Ru and Os were tested too, unless a doubt says otherwise, but are taken as open shells only where all four functionals prefer that by 8 kJ/mol or more, since exact exchange favours it. Other singlet molecules are restricted and untested. r²SCAN has no exact exchange, and usually puts barriers too low. Spin–orbit coupling is left out, but for the levels of free O, OH and halogen atoms, which are from separate first-order PBE0 runs in our DFT code.", "thermal_terms": "Ideal gases at 1 bar, of rigid rotors with unscaled harmonic vibrations, each in one conformer. The entropy of modes under about 100 cm⁻¹ is damped by Grimme's formula. All the methods share these terms.", "rates": "Transition-state theory from the free reactants over each saddle, with Eckart's tunnelling. That is in series with their meeting, as hard spheres 5 Å across, and with the products' parting, by detailed balance with such a meeting (or for a single product, with its falling apart at kT/h). They're forward rates, in the limit of high pressure, with any complex in a steady state. An error of 10 kJ/mol changes one eightfold at 300 °C. The shared entropies' error can be tenfold too, and isn't in the spread."}, "known_errors": ["Against measurements on small molecules, ωB97M-V missed three of our five marks. Its reaction enthalpies are off by 7 kJ/mol on average (8%) in 27 cases with no transition metal, which passed, and by 20 (24%) in 14 with one, which missed. Its 16 rates of abstraction are off threefold on average, which passed. Its 12 other rates are off twentyfold, and their changes between like cases by 106%, which missed. The worst are its only two of transition metals: Ti(NMe2)4 with NH3 is ten million times too slow, for no known reason, and Fe(CO)4 with H2, which changes spin, 20,000 times too fast. Its 20 activation energies are off by 7 kJ/mol (42%), which missed. In that order CCSD(T), which lacks that Ti case, is off by 6%, 16%, elevenfold, eightfold and 21%. Four more cases have no calculated rate. Nearly all the rates are of silanes and germanes, and none is of Mo, W, Ru, Rh or Ir, nor of an exchange between centres, a silylation, an addition to an oxo or a transfer of O.", "In 47 random cases with a rate, most of them small, a separate search from other random starts gave one over ten times higher in 1 (2%), by 300,000 times, and over ten times lower in 2.", "DFT refines only the potential's lowest saddle for a stage, unless that fails. "], "molecules": {"Mo((CH3)3CN)2Cl2": {"spin": "singlet", "reacting_bonds": ["Mo–Cl 2.29 Å, order 0.93"], "charges_e": ["Mo +0.70"], "dipole_D": 4.98, "symmetry_number": 2}, "N2H4": {"spin": "singlet", "reacting_bonds": ["H–N 1.02 Å, order 0.99"], "dipole_D": 2.04, "symmetry_number": 2}, "Mo((CH3)3CN)2(NH2NH)Cl": {"spin": "singlet", "reacting_bonds": ["Mo–N 2.00 Å, order 0.87; summed over that group's 2 donor atoms, 1.25"], "charges_e": ["Mo +0.69"], "dipole_D": 4.12, "symmetry_number": 1}, "HCl": {"spin": "singlet", "reacting_bonds": ["H–Cl 1.28 Å, order 0.99"], "dipole_D": 1.26, "symmetry_number": 1}}, "reaction_enthalpy_at_298_K_kJ_mol": {"ωB97M-V": 37.7, "PW6B95-D3(BJ)": 42.1, "PBE0-D3(BJ)": 42.6, "r²SCAN-D4": 39.5, "range": "4.9 kJ/mol, 12% of their mean size", "signs": "agree"}, "of_which_zero_point_kJ_mol": -10.6, "reaction_entropy_at_298_K_J_mol_K": -30.3, "ωB97M-V_reaction_free_energy_at_1_bar_kJ_mol": {"100 °C": 48.9, "200 °C": 51.6, "300 °C": 54.1, "400 °C": 56.4}, "paths": [{"whole_spin": "singlet", "tries": 248, "path": "The lowest found. A lower one may exist.", "stages": [{"saddle_between": "the reactants' complex and an intermediate that of the reacting bonds has only the old H–N and the new Mo–N, by descents in DFT", "imaginary_mode_cm-1": "25i", "enthalpy_over_the_free_reactants_at_298_K_kJ_mol": {"ωB97M-V": -3.0, "PW6B95-D3(BJ)": 2.3, "PBE0-D3(BJ)": -6.2, "r²SCAN-D4": -7.7, "range": "10.0 kJ/mol, of values near zero", "signs": "differ"}, "of_which_zero_point_kJ_mol": 5.1, "entropy_at_298_K_J_mol_K": -191.2, "parting": ["Mo–Cl 3.72 Å, order 0.09", "H–N 1.07 Å, order 0.76"], "forming": ["Mo–N 2.11 Å, order 0.59; summed over that group's 2 donor atoms, 1.00", "H–Cl 1.91 Å, order 0.30"], "other_bonds_between_the_two": ["Cl–H 2.16 Å, order 0.17"], "charge_on_the_first_reactants_atoms_e": -0.32, "structure_Å": "Mo 0.00 0.00 0.00; C -2.01 3.26 -0.51; H -2.44 4.26 -0.34; H -2.82 2.52 -0.60; H -1.47 3.26 -1.47; C -1.07 2.89 0.64; C -1.84 2.80 1.97; H -2.63 2.04 1.90; H -1.17 2.53 2.80; H -2.31 3.77 2.19; C 0.10 3.88 0.74; H 0.68 3.89 -0.19; H -0.29 4.90 0.92; H 0.77 3.61 1.57; N -0.53 1.57 0.39; C 1.66 0.72 3.05; H 2.36 1.08 3.81; H 1.02 -0.05 3.50; H 1.01 1.56 2.74; C 2.41 0.16 1.84; C 3.24 1.26 1.16; H 2.59 2.09 0.83; H 3.76 0.86 0.28; H 4.00 1.66 1.85; C 3.30 -1.01 2.26; H 4.06 -0.69 2.99; H 3.83 -1.43 1.39; H 2.70 -1.81 2.71; N 1.44 -0.34 0.87; Cl -1.70 0.74 -3.23; Cl -1.64 -1.37 0.91; N 0.75 0.14 -1.97; H 0.11 0.71 -2.61; H 1.73 0.10 -2.22; N 0.12 -1.14 -1.91; H -0.72 -1.06 -2.52; H 0.73 -1.92 -2.12"}, {"imaginary_mode_cm-1": "301i", "enthalpy_over_the_free_reactants_at_298_K_kJ_mol": {"ωB97M-V": 18.3, "PW6B95-D3(BJ)": 24.0, "PBE0-D3(BJ)": 21.5, "r²SCAN-D4": 20.3, "range": "5.7 kJ/mol, 27% of their mean size", "signs": "agree"}, "of_which_zero_point_kJ_mol": -6.9, "entropy_at_298_K_J_mol_K": -165.3, "parting": ["Mo–Cl 4.15 Å, order 0.00", "H–N 2.39 Å, order 0.00"], "forming": ["Mo–N 2.02 Å, order 0.83; summed over that group's 2 donor atoms, 1.29", "H–Cl 1.29 Å, order 0.93"], "charge_on_the_first_reactants_atoms_e": -0.11, "structure_Å": "Mo 0.00 0.00 0.00; C 0.80 -3.54 1.47; H 0.67 -3.82 0.42; H 0.72 -4.45 2.09; H 1.81 -3.12 1.59; C -0.26 -2.51 1.89; C -1.67 -3.08 1.68; H -1.82 -3.38 0.63; H -2.43 -2.31 1.92; H -1.84 -3.96 2.32; C -0.06 -2.09 3.35; H -0.79 -1.31 3.62; H 0.95 -1.70 3.51; H -0.21 -2.95 4.02; N -0.11 -1.35 1.05; C 1.52 1.60 2.85; H 2.23 1.84 3.66; H 0.93 0.72 3.14; H 0.83 2.44 2.71; C 2.27 1.32 1.54; C 3.20 0.10 1.69; H 3.96 0.29 2.47; H 3.71 -0.11 0.74; H 2.61 -0.79 1.98; C 3.07 2.55 1.11; H 3.61 2.37 0.17; H 3.81 2.82 1.88; H 2.40 3.41 0.96; N 1.29 1.03 0.50; Cl -2.04 1.08 0.40; Cl 2.72 1.66 -2.65; N 0.63 -0.76 -1.76; H 0.32 -1.69 -2.02; H 2.32 0.92 -1.67; N -0.31 0.23 -2.17; H -1.19 -0.10 -2.55; H 0.11 0.94 -2.76"}], "lowest_complexes_found": [{"what": "the reactants' complex", "enthalpy_over_the_free_reactants_at_298_K_kJ_mol": {"ωB97M-V": -78.9, "PW6B95-D3(BJ)": -73.4, "PBE0-D3(BJ)": -75.1, "r²SCAN-D4": -76.8, "range": "5.5 kJ/mol, 7% of their mean size", "signs": "agree"}, "entropy_at_298_K_J_mol_K": -173.3, "parting": ["Mo–Cl 2.37 Å, order 0.87", "H–N 1.02 Å, order 0.98"], "forming": ["Mo–N 2.31 Å, order 0.45; summed over that group's 2 donor atoms, 0.49", "H–Cl 2.56 Å, order 0.04"], "charge_on_the_first_reactants_atoms_e": -0.18}]}], "rates": {"°C": [100, 200, 300, 400], "log10_rate_constant_cm3_per_molecule_and_s": {"ωB97M-V": [-17.7, -17.0, -16.6, -16.3], "PW6B95-D3(BJ)": [-18.5, -17.6, -17.1, -16.7], "PBE0-D3(BJ)": [-18.1, -17.3, -16.8, -16.4], "r²SCAN-D4": [-18.0, -17.2, -16.7, -16.3], "range": [0.8, 0.6, 0.5, 0.4]}, "ωB97M-V_log10_chance_per_collision": [-8.3, -7.7, -7.3, -7.0], "ωB97M-V_limited_at_300_°C_by": "a saddle", "ωB97M-V_tunnelling_factor_at_the_highest_saddle": [1.0, 1.0, 1.0, 1.0]}, "run_times": ["search over shapes, conformers and spins, with the learned potential OrbMol-v2, 2 runs (31 to 35 atoms): 95 to 408 s each on 16 vCPUs (AMD EPYC, Intel Xeon).", "ωB97X-D3(BJ) relaxations and vibrations, and single points in four functionals, in PySCF, 2 runs (31 to 35 atoms): 3,933 to 8,933 s each on 16 vCPUs (AMD EPYC).", "search over shapes, conformers and spins, with the learned potential OrbMol-v2, 2 runs (2 to 6 atoms): 10 to 16 s each on 4 vCPUs (AMD EPYC).", "ωB97X-D3(BJ) relaxations and vibrations, and single points in four functionals, in PySCF, 2 runs (2 to 6 atoms): 8 to 35 s each on 4 vCPUs (AMD EPYC).", "search for a reaction's path, with the learned potential OrbMol-v2, 2 runs (37 atoms): 1,740 to 3,251 s each on 16 vCPUs (AMD EPYC, Intel Xeon).", "ωB97X-D3(BJ) saddle search and vibrations, and single points in four functionals, in PySCF, 2 runs (37 atoms): 9,974 to 13,881 s each on 32 vCPUs (AMD EPYC).", "ωB97X-D3(BJ) relaxation of a complex, its vibrations, and single points in four functionals, in PySCF, 2 runs (37 atoms): 10,005 to 13,914 s each on 32 vCPUs (AMD EPYC)."]}